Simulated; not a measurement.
{"property": "binding of a point defect to a dislocation", "host": "Cu", "host_structure": "fcc", "dislocation": "1/2⟨110⟩ edge dislocation", "burgers_vector": "1/2⟨110⟩, 2.52 Å long", "line": "⟨112⟩", "glide_plane": "{111}", "defect": "Ar in place of Cu", "series": ["Substitutes for Cu, and its vacancy, at the 1/2⟨110⟩ edge dislocation in Cu, by defect", "Ar in place of Cu at the dislocations of Cu, by dislocation", "Substitutional Ar at the 1/2⟨110⟩ edge dislocation in fcc elements, by host"], "definition": "The defect's energy in the perfect crystal less that at its best place found at the core, each over the same cell without it, so that a positive value means attraction. The defect is defined by the atoms added and removed, and may take any shape.", "cell": "A periodic cell of 744 atoms, 8.7 Å long along the line, has two straight dislocations of opposite sign. Each lies 22 Å from the nearest other, and the cell was strained to cancel its mean normal stresses across the line, which leaves shear stresses of up to 0.7 GPa. Like dislocations repeat every 39 Å on a glide plane, which makes a split or spread core narrower than a lone one. One dislocation takes the defect.", "method": "Plane-wave PAW DFT in our DFT code, at 0 K, with no vibrations or spin–orbit coupling. Every run has a cutoff of 330 eV (the middle of its fade, and below the program's default for many elements), with our DFT code's larger frozen core for Cu, and Gaussian smearing of 0.25 eV. PBEsol relaxed the structures, at its own lattice. The values in r²SCAN and RPBE are single points on those, scaled to each one's own volume. Each supercell's energy follows our DFT code's search for lower electronic states, magnetic ones included. The reference is a perfect supercell of 288 atoms with the same length along the line. Forces are under 0.02 eV/Å, with the atoms over 10 Å across the line from the defect held, on a 1×1×2 k-mesh that is shifted by a quarter step. Half-shifted meshes of 2×2×7 and 3×3×7 in the two cells, run from the same moments with no new search, change PBEsol's binding by -0.06 eV, which is added to each method's value. They also decide between places within 0.08 eV.", "search": "At the core the learned potential PET-MAD made 47 relaxations, from unlike sites and from random leaps. DFT relaxed 6 structures: the lowest of those and some sites picked for their strain or bonding. The perfect crystal was searched likewise, with 1 in DFT.", "known_errors": "This kind of calculation narrowly missed its check against measurements. r²SCAN gave 9 of 13 bindings within a factor of 1.5 (median error 18%), while H in Al, N in Fe, O in Ta and Ag in Al were 36 to 70% too weak. Differences between like cases had 13 of 16 signs right, but a median error of 53%, where 50% was allowed. That covers only the hosts Al, Fe, Ni, Cu, Ag, Ta and W. In a test with embedded-atom potentials, this cell bound a vacancy 16% more strongly in Al and 26% more strongly in Cu than a cell over twice as wide. In 5 DFT repeats, a line at least half as long again changed the binding by 0.015 eV (3%) on average. In 11 random cases, a search twice as wide and from another seed changed none by over 0.03 eV (3%). On nine bindings in Al, Cu, Mo and W, eight of them in smaller cells, r²SCAN in VASP differed by 0.012 eV (2%) on average, and by at most 0.035 eV (9%). On 27 in Al, Nb and Ta it differed by 0.029 eV (4%) on average, and most for Fe, whose moments differed too: by 0.12 eV (14%) in Ta, and by 0.23 eV in Nb, where our DFT code found no binding. In 58 tests of r²SCAN, PBEsol and RPBE on small cells, these settings gave forces within 0.5% of those at 600 eV with the default cores.", "binding_energy_eV": {"PBEsol": 0.79, "r²SCAN": 0.87, "RPBE": 0.78}, "agreement": "All find attraction. They span 0.09 eV, or 11% of their mean size.", "by_place": {"about": "PBEsol's binding at each unlike place that it relaxed, on the relaxations' mesh, plus the finer meshes' change of the best place's binding. So the other rows can be 0.1 eV off.", "columns": ["x from the core's middle (Å)", "y", "the clean site's volume (% over the crystal's)", "nearest atoms", "binding (eV)"], "rows": [[-4.0, 1.4, 5.8, "13 Cu at 2.58–3.12 Å", 0.79], [2.8, 1.4, 5.2, "13 Cu at 2.56–3.18 Å", 0.78], [4.1, 1.4, 5.9, "13 Cu at 2.59–3.11 Å", 0.77], [15.9, -0.3, 0.0, "12 Cu at 2.62–2.68 Å", -0.01, "between the dislocations"], [4.8, -0.5, -2.5, "12 Cu at 2.45–3.04 Å", -0.06], [-4.8, -2.9, -2.6, "12 Cu at 2.53–2.71 Å", -0.27]]}, "structures_in_PBEsol": {"about": "Of the main states. Atoms are given in Å from the guest, with z along the line, and at the core y normal to {111}. The crystal's nearest neighbours are 2.52 Å apart. A Löwdin charge depends on its basis, and suits only a comparison of the two places.", "clean_core": {"atoms_unlike_the_crystal's_by_common_neighbour_analysis_in_4.36_ang_of_line": {"bcc": 2, "hcp": 10, "other": 8}}, "at_the_core": {"ang_from_the_core's_middle": 4.2, "side": "away from the extra half-plane (stretched)", "clean_site's_Voronoi_volume_percent_over_the_crystal's": 5.8, "nearest_atoms": "13 Cu at 2.58–3.12 Å", "ang_off_its_site": 0.1, "host_atoms_that_moved_over_0.3_bonds": 0, "Lowdin_charge_e": 0.18, "moment_added_to_the_cell_muB": 0.0, "atoms": ["Ar 0.00 0.00 0.00", "Cu -1.45 2.04 0.62", "Cu 1.55 1.98 0.70", "Cu 0.01 1.98 -1.72", "Cu 0.44 -2.32 -1.14", "Cu -1.51 -0.09 2.22", "Cu 1.48 -0.12 -2.24", "Cu -0.79 -2.31 1.15", "Cu 1.54 -0.12 2.38", "Cu -1.59 -0.09 -2.37", "Cu 2.90 -0.12 0.10", "Cu -2.91 -0.03 -0.14", "Cu 1.65 -2.25 1.02", "Cu -1.99 -2.19 -1.01", "Cu 0.03 1.89 2.78", "Cu 2.73 1.89 -1.54", "Cu -2.65 2.00 -1.62", "Cu 2.82 -2.18 -1.22"]}, "in_the_perfect_crystal": {"nearest_atoms": "12 Cu at 2.64–2.65 Å", "ang_off_its_site": 0.0, "host_atoms_that_moved_over_0.3_bonds": 0, "Lowdin_charge_e": 0.2, "moment_added_to_the_cell_muB": 0.0, "atoms": ["Ar 0.00 0.00 0.00", "Cu 1.33 0.00 -2.28", "Cu -1.33 0.00 2.28", "Cu -1.33 0.00 -2.28", "Cu 1.33 0.00 2.28", "Cu 2.65 0.00 0.00", "Cu -2.65 0.00 0.00", "Cu -1.33 -2.17 -0.75", "Cu 1.32 2.17 0.76", "Cu 1.33 -2.17 -0.75", "Cu 0.00 2.17 -1.53", "Cu -1.33 2.17 0.76", "Cu 0.00 -2.17 1.53", "Cu 0.00 -2.06 -2.89", "Cu 0.00 2.06 2.90", "Cu 2.52 2.06 -1.45", "Cu -2.52 -2.06 1.46", "Cu -2.53 2.06 -1.46", "Cu 2.53 -2.06 1.46"]}}, "run_times": ["PBEsol relaxation of the host alone in the dipole's cell, with a search for lower electronic states, in our DFT code (744 atoms): 177 s on one H200.", "a search of a defect's sites and shapes, with the learned potential PET-MAD, 2 runs (288 to 744 atoms): 121 to 230 s each on 16 vCPUs (AMD EPYC).", "PBEsol relaxation of the defect in the dipole's cell, with a search for lower electronic states, in our DFT code, 5 runs (744 atoms): 168 to 173 s each on one H100.", "PBEsol relaxation of the defect in the dipole's cell, with a search for lower electronic states, in our DFT code (744 atoms): 161 s on one H200.", "PBEsol single point of the host alone in the dipole's cell, on a finer mesh, in our DFT code (744 atoms): 81 s on one H200.", "PBEsol single point of the defect in the dipole's cell, on a finer mesh, in our DFT code, 2 runs (744 atoms): 115 to 119 s each on one H100.", "PBEsol single point of the defect in the dipole's cell, on a finer mesh, in our DFT code (744 atoms): 95 s on one H200.", "r²SCAN single point of the defect in the dipole's cell, with a search for lower electronic states, in our DFT code (744 atoms): 264 s on one H100.", "r²SCAN single point of the host alone in the dipole's cell, with a search for lower electronic states, in our DFT code (744 atoms): 252 s on one H200.", "RPBE single point of the defect in the dipole's cell, with a search for lower electronic states, in our DFT code (744 atoms): 161 s on one H100.", "RPBE single point of the host alone in the dipole's cell, with a search for lower electronic states, in our DFT code (744 atoms): 149 s on one H200.", "PBEsol relaxation of the host alone in the perfect supercell, with a search for lower electronic states, in our DFT code (288 atoms): 675 s on 16 vCPUs (AMD EPYC).", "PBEsol relaxation of the defect in the perfect supercell, with a search for lower electronic states, in our DFT code (288 atoms): 1,142 s on 16 vCPUs (AMD EPYC).", "PBEsol single point of the host alone in the perfect supercell, on a finer mesh, in our DFT code (288 atoms): 26 s on one H200.", "PBEsol single point of the defect in the perfect supercell, on a finer mesh, in our DFT code (288 atoms): 28 s on one H100.", "r²SCAN single point of the defect in the perfect supercell, with a search for lower electronic states, in our DFT code (288 atoms): 2,091 s on 16 vCPUs (AMD EPYC).", "r²SCAN single point of the host alone in the perfect supercell, with a search for lower electronic states, in our DFT code (288 atoms): 1,146 s on 16 vCPUs (AMD EPYC).", "RPBE single point of the defect in the perfect supercell, with a search for lower electronic states, in our DFT code (288 atoms): 1,271 s on 16 vCPUs (AMD EPYC).", "RPBE single point of the host alone in the perfect supercell, with a search for lower electronic states, in our DFT code (288 atoms): 707 s on 16 vCPUs (AMD EPYC)."]}